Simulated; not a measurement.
{"step": "Me-amd* → CH3NC(CH3)NCH2* + H*", "abbreviations": {"Me-amd": "N,N'-dimethylacetamidinate, C4H9N2"}, "face": "IrAl(110)", "method": "r²SCAN+rVV10 single points in two plane-wave PAW programs, our DFT code and VASP 6.6.1 (at 600 eV, mostly on its GW or hard potentials, with real-space projectors and from a rough start in RPBE), on a saddle and the minima on its two sides, as rev-vdW-DF2 made them from a learned potential's path. They share the slab of 64 atoms, the k-mesh and the smearing. Both values are without spin, so that they can be compared. rev-vdW-DF2 found no moment at the saddle, though r²SCAN may have a lower, magnetic state. The minima needn't be the lowest states of the reactants and products, and a star marks what is adsorbed. This tests the programs, and says nothing of the functional's own error.", "bonded": {"before": "N to 1 Al; N to 1 Ir", "top": "N to 1 Al; N to 1 Al and 1 Ir; C to 1 Ir; H to 1 Ir", "after": "N to 1 Al; N to 1 Al and 1 Ir; C to 1 Ir; H to 1 Al and 1 Ir"}, "top_above_the_minimum_before_it_eV": {"our DFT code": 0.515, "VASP": 0.506, "difference": "0.009 eV, 1.8% of their mean size"}, "top_above_the_minimum_after_it_eV": {"our DFT code": 0.729, "VASP": 0.73, "difference": "0.001 eV, 0.1% of their mean size"}, "run_times": ["r²SCAN+rVV10 single point on a slab in our DFT code, with a search for lower electronic states, 3 runs (79 atoms): 103 to 371 s each on 16 vCPUs (AMD EPYC, Intel Xeon)."]}